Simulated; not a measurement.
{"formula": "LiRa2Fe2N3", "space_group": "C2/c", "property": "altermagnetism and spin splitting", "method": {"name": "r²SCAN", "program": "dft", "known_error": "Its classing of a given order agreed with a second analysis for all 137 antiferromagnets in our tests, so it is as sure as the calculated order and structure."}, "notes": ["The values leave out spin–orbit coupling.", "The remaining notes are on the crystal's structure and ground state.", "Nearly all the compounds of Ra from which the hull is built are copies of like elements' compounds, so a missing competing phase is likelier than usual.", "r²SCAN can choose the wrong magnetic order, or give one to a crystal that really has none."], "caution": "The crystal's structure or ground state is in some doubt; see the notes after the results.", "structure": {"cell": {"a": 7.048, "b": 11.995, "c": 6.912, "beta": 92.13}, "sites": [["Li", "4e", 0, 0.1865, 0.25], ["Ra", "8f", 0.2469, 0.0715, 0.902], ["Fe", "8f", 0.1372, 0.2936, 0.6058], ["N", "4e", 0, 0.6048, 0.25], ["N", "8f", 0.135, 0.148, 0.4951]], "relaxed_in": "r²SCAN", "starting_structure": "a guess, made by putting other elements into another crystal's structure, with its cell estimated from like compounds, by learned potentials and a fit to DFT's volumes"}, "values": {"is_altermagnet": false, "largest_spin_moment_within_a_sphere_μB": 2.54, "best_other_order_less_best_altermagnet_meV_per_magnetic_atom": -358}, "ground_state": {"method": "r²SCAN", "program": "dft", "energy_above_hull_meV_per_atom": 0, "magnetic_order": "antiferromagnetic"}, "notes_on_the_results": {"notes": ["In the calculated order, spins are opposed in all of the Fe–Fe pairs at 2.44 Å and in all at 2.83 Å. The real crystal's pattern can be another.", "It isn't an altermagnet, since an inversion takes one spin's atoms to the other's, which makes the two spins' bands the same at every k-point. Of the orders that were searched, the best altermagnet lies 358 meV per Fe higher. That compares the best order of each sort on the structure and k-points of the search's rougher runs, and so leaves out what each gains by relaxing.", "The remaining notes are on the crystal's structure and ground state.", "Without a U, the gap in r²SCAN of a compound with moments on an open d shell can be several times too narrow."]}}